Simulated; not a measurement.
{"material": "P4/nmm NdSF(001) on R-3m Sr₃V₂O₈(0001)", "family": "junctions of semiconductors and insulators", "design": {"substrate": "Sr3V2O8", "film": "NdSF", "fit": 1}, "method": "One abrupt interface between two stoichiometric slabs in vacuum, at 0 K, with the film strained to the substrate. Indices are on the axes of each space group's standard setting. Each crystal was relaxed beforehand in r²SCAN+rVV10 in VASP. The learned potential PET-MAD ranked its faces and endings, and with D3 chose the arrangement, and but for magnetic metals and some other magnets set the film's thinning and inner displacements and each slab's far face, which DFT holds as they are. r²SCAN+rVV10 in our DFT code (PAW, 480 eV, dipole correction) relaxed up to 6 Å on each side of the interface, and the same atoms of each slab alone, for up to three pairs of endings. The values are those of the pair with the highest work of separation less the cost of its two cuts, which is the potential's less what the bare slabs gain in DFT. Band edges are those of the unstrained bulk crystals in HSE06, plus any spin–orbit shift from r²SCAN in VASP, lined up by the atoms' potentials in each slab's middle, and followed to the interface along any field there.", "check_against_measurements": {"summary": "The valence offsets were compared with published measurements on 103 pairs, whatever face was measured, and the conduction offsets on 40, many of them derived from measured gaps. They were 0.91 and 0.93 eV off (root mean square). Half of the valence offsets were within 0.38 eV, but 19 missed by over 1 eV, and the worst by 3.9 eV. Sorted afterwards, those with a face that is said to be made neutral by a partly filled plane, or with a warning of a field, did no better than predicting no change, and those with a gap of over 6 eV were about 1.2 eV off. The work and the dipole are unchecked. About a fifth of the library was added after this comparison: most of its magnets, ordered alloys and semimetals, every crystal of over 24 atoms, and those with Pr, Nd or a noble gas.", "properties": {"valence offset": {"bar": "missed, with a mean error in a change of 0.92 eV, against a bar of 0.35 and 1.76 for predicting no change", "least_change_taken_as_resolved": "0.95 eV"}, "conduction offset": {"bar": "missed, with a mean error in a change of 0.70 eV, against a bar of 0.35 and 1.42 for predicting no change", "least_change_taken_as_resolved": "0.95 eV"}}}, "known_limit": "Our DFT code often warns that a k-mesh, which is shifted off Γ, lacks the crystal's symmetry. For 107 bulk crystals with that warning, the HSE06 gaps were within 0.1 eV of VASP's. Its effect on the slabs is untested.", "warnings": ["The 4f electrons of Nd are held in the core, as for a trivalent atom, by pslibrary's PAW files with an added f projector that was set by agreement with VASP.", "In real NdSF, 4f levels can lie inside this gap, which may then be narrower, and neither code has them.", "Nothing tests how far the two crystals would react in time, or whether this interface could be grown. Other faces, endings or oxygen contents can give very different values."], "caution": "Some of these results are doubtful; see the notes after them.", "substrate": {"formula": "Sr3V2O8", "space_group": "R-3m", "lattice_lengths_A": [5.579, 5.579, 20.135], "face": "(0001)", "cells_in_the_ending": 1, "outer_planes_before_relaxing": "Sr, O₃ at 0.6 Å, V at 1.2 Å, SrO at 2.5 Å", "on_the_relaxed_bare_face": "each element's outermost atom lies at a depth of 0.0 Å for Sr, 0.2 Å for O and 1.0 Å for V", "hse06_gap_eV": 5.23, "r2scan_rvv10_gap_without_spin_orbit_coupling_eV": 4.06, "spin_orbit_coupling_included": true, "bare_ionisation_energy_eV": 5.36, "bare_electron_affinity_eV": 0.12}, "film": {"formula": "NdSF", "space_group": "P4/nmm", "lattice_lengths_A": [3.932, 3.932, 6.899], "face": "(001)", "cells_in_the_ending": 1, "outer_planes_before_relaxing": "S, Nd at 0.9 Å, F₂ at 2.4 Å", "on_the_relaxed_bare_face": "each element's outermost atom lies at a depth of 0.0 Å for S, 0.9 Å for Nd and 2.4 Å for F", "note": "The lattice lengths are the unstrained crystal's, and the bare levels the strained film's.", "hse06_gap_eV": 2.05, "r2scan_rvv10_gap_without_spin_orbit_coupling_eV": 1.61, "spin_orbit_coupling_included": true, "bare_ionisation_energy_eV": 6.9, "bare_electron_affinity_eV": 4.85}, "fit": "5 cells of NdSF(001) on 3 of Sr₃V₂O₈(0001), with [110] along [1-210], in 80.9 Å² and 207 atoms; the film is strained by +4.3% and +0.3% in the plane and −2.4% along its normal", "values": {"valence_offset_eV": 0.82, "conduction_offset_eV": -2.36, "work_of_separation_J_per_m2": 0.56, "shortest_distance_across_A": 2.19, "interface_dipole_eV": 2.36, "alignment": "straddling (type I), with the lower conduction edge in NdSF and the higher valence edge in NdSF"}, "standard_errors": {}, "definitions": {"valence_offset_eV": "The film's valence edge less the substrate's.", "conduction_offset_eV": "The film's conduction edge less the substrate's.", "work_of_separation_J_per_m2": "The energy to part the interface into two relaxed slabs, with the film still strained.", "shortest_distance_across_A": "The shortest distance between an atom of the substrate and one of the film.", "interface_dipole_eV": "How far joining raises the film's levels against the substrate's, from where a common vacuum level puts them."}, "search": ["the learned potential PET-MAD, with D3's dispersion, relaxed 32 placings, and has a work of separation of 0.47 J/m² for this one", "Sr₃V₂O₈ ends, before relaxing and in one cell of its face, in Sr, O₃ at 0.6 Å, V at 1.2 Å, SrO at 2.5 Å", "NdSF ends, before relaxing and in one cell of its face, in S, Nd at 0.9 Å, F₂ at 2.4 Å", "the potential has no spin, and was given La in place of Nd"], "other_endings": [], "bonding": "shortest distance across 2.19 Å (Nd–O, the film's atom first); contacts within 1.17 times their covalent radii and 0.7 Å of both atoms' shortest: Nd–O 1.2 per nm² at 2.19 Å, S–Sr 4.9 per nm² at 3.00–3.40 Å", "structure": {"cell_A": [[5.579, 0.0, 0.0], [-2.789, 14.494, 0.0], [0.0, 0.0, 53.76]], "symbols": "Sr O O O V O Sr O V O O O Sr Sr O O O V O Sr O V O O O Sr Sr O O O V O Sr O V O O O Sr Sr O O O V O Sr O V O O O Sr Sr O O O V O Sr O V O O O Sr Sr O O O V O Sr O V O O O Sr Sr O O O V O Sr O V O O O Sr Sr O O O V O Sr O V O O O Sr Sr O O O V O Sr O V O O O Sr S Nd F F Nd S S Nd F F Nd S S Nd F F Nd S S Nd F F Nd S S Nd F F Nd S S Nd F F Nd S S Nd F F Nd S S Nd F F Nd S S Nd F F Nd S S Nd F F Nd S S Nd F F Nd S S Nd F F Nd S S Nd F F Nd S S Nd F F Nd S S Nd F F Nd S", "substrate_atoms": 117, "positions_from_the_learned_potential_A": [[5.48, 0.01, 6.99], [4.23, 2.18, 7.42], [1.51, 2.73, 7.62], [-0.37, 4.95, 7.23], [2.74, 1.61, 8.0], [2.98, 4.67, 9.27], [-0.16, 3.41, 9.41], [2.88, 1.29, 9.68], [2.78, 4.83, 10.95], [1.4, 3.99, 11.48], [4.16, 4.08, 11.62], [-0.07, 1.63, 11.44], [2.79, 1.61, 12.09], [0.0, 3.22, 13.51], [1.4, 0.81, 14.11], [4.18, 0.81, 14.11], [2.79, 3.22, 14.11], [2.79, 4.83, 14.69], [-0.0, 3.22, 15.92], [2.79, 1.61, 16.16], [2.79, 4.83, 16.39], [-0.0, 3.22, 17.62], [4.18, 2.42, 18.2], [1.4, 2.42, 18.2], [2.79, 0.0, 18.2], [2.79, 4.83, 18.8], [2.79, 1.61, 20.22], [1.52, 3.94, 20.8], [4.3, 4.05, 20.66], [0.06, 1.6, 20.89], [0.06, 3.24, 21.34], [3.07, 1.69, 22.71], [5.2, 0.01, 22.95], [-0.1, 3.52, 23.0], [2.65, 1.58, 24.39], [0.99, 1.28, 24.64], [3.6, 0.38, 25.14], [2.98, 3.11, 25.07], [0.04, 3.46, 25.34], [2.69, 4.84, 6.99], [1.45, 7.01, 7.42], [-1.28, 7.56, 7.62], [2.42, 9.78, 7.23], [-0.05, 6.44, 8.0], [0.19, 9.51, 9.27], [2.62, 8.25, 9.41], [0.1, 6.12, 9.68], [-0.01, 9.66, 10.95], [-1.39, 8.82, 11.48], [1.37, 8.91, 11.62], [2.72, 6.47, 11.44], [-0.0, 6.44, 12.09], [2.79, 8.05, 13.51], [4.18, 5.64, 14.11], [1.39, 5.64, 14.11], [-0.0, 8.05, 14.11], [0.0, 9.66, 14.69], [2.79, 8.05, 15.92], [0.0, 6.44, 16.16], [0.0, 9.66, 16.39], [2.79, 8.05, 17.62], [1.39, 7.25, 18.2], [-1.39, 7.25, 18.2], [0.0, 4.83, 18.2], [-0.0, 9.66, 18.8], [0.0, 6.44, 20.22], [-1.47, 8.81, 20.65], [1.34, 8.78, 20.79], [2.74, 6.39, 20.85], [2.76, 8.02, 21.34], [-0.16, 6.77, 22.6], [3.05, 4.62, 22.88], [2.9, 8.16, 23.02], [0.12, 6.49, 24.26], [4.35, 5.69, 24.97], [1.51, 5.57, 24.56], [0.33, 7.98, 25.04], [2.89, 7.85, 25.31], [-0.1, 9.67, 6.99], [-1.34, 11.84, 7.42], [1.51, 12.39, 7.62], [2.42, 0.12, 7.23], [2.74, 11.27, 8.0], [-2.6, 14.34, 9.27], [-0.16, 13.08, 9.41], [2.88, 10.95, 9.68], [5.57, 0.0, 10.95], [1.4, 13.65, 11.48], [-1.42, 13.74, 11.62], [-0.07, 11.3, 11.44], [2.79, 11.27, 12.09], [0.0, 12.88, 13.51], [1.4, 10.47, 14.11], [-1.4, 10.47, 14.11], [2.79, 12.88, 14.11], [2.79, 14.49, 14.69], [0.0, 12.88, 15.92], [2.79, 11.27, 16.16], [2.79, 14.49, 16.39], [0.0, 12.88, 17.62], [-1.4, 12.08, 18.2], [1.4, 12.08, 18.2], [2.79, 9.66, 18.2], [2.79, 14.49, 18.8], [2.79, 11.27, 20.22], [1.25, 13.78, 20.67], [-1.53, 13.57, 20.84], [0.1, 11.26, 20.81], [-0.04, 12.89, 21.33], [3.28, 11.07, 22.6], [-0.22, 9.48, 22.81], [0.19, 13.04, 22.99], [2.76, 11.17, 24.23], [1.16, 10.68, 24.44], [-1.74, 10.25, 25.22], [2.93, 12.78, 24.75], [-0.14, 12.6, 25.27], [1.25, 2.2, 46.77], [-1.54, 13.79, 45.86], [5.43, 0.74, 44.24], [2.64, 0.74, 44.24], [1.24, 2.19, 42.63], [-1.55, 13.79, 41.78], [1.24, 2.19, 39.72], [-1.55, 13.79, 38.92], [5.43, 0.74, 37.39], [2.64, 0.75, 37.38], [1.24, 2.19, 35.85], [-1.55, 13.79, 35.05], [1.24, 2.19, 32.99], [-1.53, 13.77, 32.15], [-0.1, 0.72, 30.53], [2.69, 0.74, 30.52], [1.3, 2.18, 28.97], [-1.47, 13.77, 27.99], [1.25, 8.0, 46.77], [1.25, 5.09, 45.86], [-0.15, 6.54, 44.24], [2.64, 6.54, 44.24], [1.24, 7.99, 42.63], [1.24, 5.09, 41.78], [1.24, 7.99, 39.72], [1.24, 5.1, 38.92], [-0.15, 6.54, 37.39], [2.64, 6.54, 37.38], [1.24, 7.99, 35.85], [1.24, 5.09, 35.05], [1.24, 7.99, 32.99], [1.24, 5.09, 32.17], [-0.18, 6.53, 30.54], [2.6, 6.52, 30.55], [1.17, 8.0, 29.01], [1.22, 5.06, 28.0], [4.04, 5.1, 46.77], [4.04, 2.19, 45.86], [2.64, 3.64, 44.24], [-0.15, 3.64, 44.24], [4.03, 5.09, 42.63], [4.03, 2.19, 41.78], [4.03, 5.09, 39.72], [4.03, 2.2, 38.92], [2.64, 3.64, 37.39], [-0.15, 3.64, 37.38], [4.03, 5.09, 35.85], [4.03, 2.19, 35.05], [4.03, 5.09, 32.99], [4.05, 2.19, 32.16], [2.65, 3.63, 30.54], [-0.12, 3.64, 30.56], [4.02, 5.07, 28.93], [4.15, 2.24, 28.05], [1.25, 13.79, 46.77], [1.25, 10.89, 45.86], [-0.15, 12.34, 44.24], [2.64, 12.34, 44.24], [1.24, 13.79, 42.63], [1.24, 10.89, 41.78], [1.24, 13.79, 39.72], [1.24, 10.89, 38.92], [-0.15, 12.34, 37.39], [2.64, 12.34, 37.38], [1.24, 13.79, 35.85], [1.24, 10.89, 35.05], [1.24, 13.79, 32.99], [1.23, 10.91, 32.14], [-0.15, 12.34, 30.52], [2.65, 12.34, 30.5], [1.29, 13.8, 28.9], [1.19, 10.93, 27.97], [-1.54, 10.89, 46.77], [4.04, 7.99, 45.86], [2.64, 9.44, 44.24], [-0.15, 9.44, 44.24], [-1.55, 10.89, 42.63], [4.03, 7.99, 41.78], [-1.55, 10.89, 39.72], [4.03, 7.99, 38.92], [2.64, 9.44, 37.39], [-0.15, 9.44, 37.38], [-1.55, 10.89, 35.85], [4.03, 7.99, 35.05], [-1.55, 10.89, 32.99], [4.01, 8.0, 32.17], [2.59, 9.46, 30.52], [-0.19, 9.45, 30.52], [-1.58, 10.9, 28.84], [3.95, 7.97, 28.12]], "relaxed_positions_A": [[5.48, 0.01, 6.99], [4.23, 2.18, 7.42], [1.51, 2.73, 7.62], [-0.37, 4.95, 7.23], [2.74, 1.61, 8.0], [2.98, 4.67, 9.27], [-0.16, 3.41, 9.41], [2.88, 1.29, 9.68], [2.78, 4.83, 10.95], [1.4, 3.99, 11.48], [4.16, 4.08, 11.62], [-0.07, 1.63, 11.44], [2.79, 1.61, 12.09], [0.0, 3.22, 13.51], [1.4, 0.81, 14.11], [4.18, 0.81, 14.11], [2.79, 3.22, 14.11], [2.79, 4.83, 14.69], [0.0, 3.22, 15.92], [2.79, 1.61, 16.16], [2.79, 4.83, 16.39], [0.0, 3.22, 17.62], [4.18, 2.42, 18.2], [1.4, 2.42, 18.2], [2.79, 0.0, 18.2], [2.79, 4.83, 18.8], [2.79, 1.61, 20.22], [1.49, 4.03, 20.82], [4.31, 4.05, 20.69], [0.13, 1.61, 20.86], [0.08, 3.24, 21.36], [3.01, 1.93, 22.58], [5.37, 0.05, 22.88], [-0.05, 3.39, 23.05], [2.79, 1.74, 24.27], [1.31, 0.98, 24.68], [4.05, 0.79, 24.91], [2.82, 3.26, 24.99], [0.04, 3.29, 25.41], [2.69, 4.84, 6.99], [1.45, 7.01, 7.42], [-1.28, 7.56, 7.62], [2.42, 9.78, 7.23], [-0.05, 6.44, 8.0], [0.19, 9.51, 9.27], [2.62, 8.25, 9.41], [0.1, 6.12, 9.68], [-0.01, 9.66, 10.95], [-1.39, 8.82, 11.48], [1.37, 8.91, 11.62], [2.72, 6.47, 11.44], [0.0, 6.44, 12.09], [2.79, 8.05, 13.51], [4.18, 5.64, 14.11], [1.39, 5.64, 14.11], [0.0, 8.05, 14.11], [0.0, 9.66, 14.69], [2.79, 8.05, 15.92], [0.0, 6.44, 16.16], [0.0, 9.66, 16.39], [2.79, 8.05, 17.62], [1.39, 7.25, 18.2], [-1.39, 7.25, 18.2], [0.0, 4.83, 18.2], [0.0, 9.66, 18.8], [0.0, 6.44, 20.22], [-1.52, 8.93, 20.72], [1.29, 8.77, 20.83], [2.78, 6.44, 20.86], [2.74, 8.06, 21.39], [-0.27, 6.66, 22.59], [3.06, 4.69, 22.83], [2.84, 8.2, 23.08], [0.07, 6.46, 24.25], [4.37, 5.6, 24.99], [1.52, 5.64, 24.54], [0.2, 8.0, 24.95], [2.84, 7.59, 25.37], [-0.1, 9.67, 6.99], [-1.34, 11.84, 7.42], [1.51, 12.39, 7.62], [2.42, 0.12, 7.23], [2.74, 11.27, 8.0], [-2.6, 14.34, 9.27], [-0.16, 13.08, 9.41], [2.88, 10.95, 9.68], [5.57, 0.0, 10.95], [1.4, 13.65, 11.48], [-1.42, 13.74, 11.62], [-0.07, 11.3, 11.44], [2.79, 11.27, 12.09], [0.0, 12.88, 13.51], [1.4, 10.47, 14.11], [-1.4, 10.47, 14.11], [2.79, 12.88, 14.11], [2.79, 14.49, 14.69], [0.0, 12.88, 15.92], [2.79, 11.27, 16.16], [2.79, 14.49, 16.39], [0.0, 12.88, 17.62], [-1.4, 12.08, 18.2], [1.4, 12.08, 18.2], [2.79, 9.66, 18.2], [2.79, 14.49, 18.8], [2.79, 11.27, 20.22], [1.28, 13.81, 20.67], [-1.52, 13.54, 20.82], [0.16, 11.28, 20.94], [-0.01, 12.93, 21.36], [3.17, 11.07, 22.81], [-0.21, 9.49, 22.84], [0.16, 13.26, 23.0], [2.6, 11.23, 24.4], [0.94, 10.99, 24.51], [-2.1, 10.17, 25.59], [2.92, 12.81, 24.9], [-0.12, 13.25, 25.31], [1.17, 2.04, 46.79], [-1.62, 13.63, 45.88], [5.35, 0.58, 44.26], [2.56, 0.58, 44.26], [1.16, 2.03, 42.65], [-1.63, 13.63, 41.8], [1.16, 2.03, 39.74], [-1.63, 13.63, 38.94], [5.34, 0.58, 37.41], [2.55, 0.58, 37.4], [1.16, 2.03, 35.87], [-1.63, 13.63, 35.07], [1.16, 2.03, 33.01], [-1.62, 13.56, 32.2], [-0.19, 0.59, 30.63], [2.59, 0.62, 30.63], [1.19, 2.03, 29.19], [-1.53, 13.65, 28.11], [1.17, 7.83, 46.79], [1.16, 4.93, 45.88], [-0.23, 6.38, 44.26], [2.56, 6.38, 44.26], [1.16, 7.83, 42.65], [1.16, 4.93, 41.8], [1.16, 7.83, 39.74], [1.16, 4.93, 38.94], [-0.24, 6.38, 37.41], [2.55, 6.38, 37.4], [1.16, 7.83, 35.87], [1.16, 4.93, 35.07], [1.16, 7.83, 33.01], [1.15, 4.94, 32.24], [-0.27, 6.35, 30.62], [2.51, 6.33, 30.62], [1.1, 7.86, 29.3], [1.12, 4.84, 28.13], [3.96, 4.93, 46.79], [3.95, 2.03, 45.88], [2.56, 3.48, 44.26], [-0.23, 3.48, 44.26], [3.95, 4.93, 42.65], [3.95, 2.03, 41.8], [3.95, 4.93, 39.74], [3.95, 2.03, 38.94], [2.55, 3.48, 37.41], [-0.24, 3.48, 37.4], [3.95, 4.93, 35.87], [3.95, 2.03, 35.07], [3.95, 4.93, 33.01], [3.96, 2.02, 32.24], [2.56, 3.48, 30.65], [-0.22, 3.49, 30.67], [3.93, 4.87, 29.14], [4.04, 2.1, 28.18], [1.17, 13.63, 46.79], [1.16, 10.73, 45.88], [-0.23, 12.18, 44.26], [2.56, 12.17, 44.26], [1.16, 13.62, 42.65], [1.16, 10.73, 41.8], [1.16, 13.63, 39.74], [1.16, 10.73, 38.94], [-0.24, 12.18, 37.41], [2.55, 12.18, 37.4], [1.16, 13.63, 35.87], [1.16, 10.73, 35.07], [1.16, 13.63, 33.01], [1.16, 10.74, 32.11], [-0.16, 12.29, 30.72], [2.52, 12.26, 30.69], [1.18, 13.57, 29.27], [1.06, 10.77, 28.13], [-1.62, 10.73, 46.79], [3.95, 7.83, 45.88], [2.56, 9.28, 44.26], [-0.23, 9.28, 44.26], [-1.63, 10.73, 42.65], [3.95, 7.83, 41.8], [-1.63, 10.73, 39.74], [3.95, 7.83, 38.94], [2.55, 9.28, 37.41], [-0.24, 9.28, 37.4], [-1.63, 10.73, 35.87], [3.95, 7.83, 35.07], [-1.63, 10.73, 33.01], [3.93, 7.89, 32.2], [2.46, 9.19, 30.68], [-0.21, 9.18, 30.69], [-1.75, 10.63, 27.7], [3.85, 7.77, 28.19]], "largest_force_eV_per_A": 0.046}, "notes_on_the_results": {"warnings": ["The joined cell has rearranged, moving an atom of Nd in NdSF by 1.4 Å, and another search could end elsewhere."]}, "run_times": ["structure search with the learned potential PET-MAD and D3 (207 atoms): 654 s on 16 vCPUs (AMD EPYC).", "r²SCAN+rVV10 potentials and edges of a bulk crystal in our DFT code, 2 runs (6 to 13 atoms): 4 to 11 s each on 16 vCPUs (AMD EPYC).", "HSE06 band edges of a bulk crystal in our DFT code (13 atoms): 22 s on 16 vCPUs (AMD EPYC).", "HSE06 band edges of a bulk crystal in our DFT code (6 atoms): 16 s on 16 vCPUs (AMD EPYC).", "r²SCAN+rVV10 relaxation of a slab in our DFT code, 3 runs (90 to 207 atoms): 236 to 3,045 s each on 16 vCPUs (Intel Xeon).", "r²SCAN+rVV10 single point of a slab in our DFT code, 3 runs (90 to 207 atoms): 65 to 431 s each on 16 vCPUs (Intel Xeon)."]}